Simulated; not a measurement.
{"material": "P4/nmm LaOCl(001) on I4₁/amd Mg₂NF(001)", "family": "junctions of semiconductors and insulators", "design": {"substrate": "Mg2NF", "film": "LaOCl", "fit": 1}, "method": "One abrupt interface between two stoichiometric slabs in vacuum, at 0 K, with the film strained to the substrate. Indices are on the axes of each space group's standard setting. Each crystal was relaxed beforehand in r²SCAN+rVV10 in VASP. The learned potential PET-MAD ranked its faces and endings, and with D3 chose the arrangement, and but for magnetic metals and some other magnets set the film's thinning and inner displacements and each slab's far face, which DFT holds as they are. r²SCAN+rVV10 in our DFT code (PAW, 480 eV, dipole correction) relaxed up to 6 Å on each side of the interface, and the same atoms of each slab alone, for up to three pairs of endings. The values are those of the pair with the highest work of separation less the cost of its two cuts, which is the potential's less what the bare slabs gain in DFT. Band edges are those of the unstrained bulk crystals in HSE06, plus any spin–orbit shift from r²SCAN in VASP, lined up by the atoms' potentials in each slab's middle, and followed to the interface along any field there.", "check_against_measurements": {"summary": "The valence offsets were compared with published measurements on 103 pairs, whatever face was measured, and the conduction offsets on 40, many of them derived from measured gaps. They were 0.91 and 0.93 eV off (root mean square). Half of the valence offsets were within 0.38 eV, but 19 missed by over 1 eV, and the worst by 3.9 eV. Sorted afterwards, those with a face that is said to be made neutral by a partly filled plane, or with a warning of a field, did no better than predicting no change, and those with a gap of over 6 eV were about 1.2 eV off. The work and the dipole are unchecked. About a fifth of the library was added after this comparison: most of its magnets, ordered alloys and semimetals, every crystal of over 24 atoms, and those with Pr, Nd or a noble gas.", "properties": {"valence offset": {"bar": "missed, with a mean error in a change of 0.92 eV, against a bar of 0.35 and 1.76 for predicting no change", "least_change_taken_as_resolved": "0.95 eV"}, "conduction offset": {"bar": "missed, with a mean error in a change of 0.70 eV, against a bar of 0.35 and 1.42 for predicting no change", "least_change_taken_as_resolved": "0.95 eV"}}}, "known_limit": "Our DFT code often warns that a k-mesh, which is shifted off Γ, lacks the crystal's symmetry. For 107 bulk crystals with that warning, the HSE06 gaps were within 0.1 eV of VASP's. Its effect on the slabs is untested.", "warnings": ["Nothing tests how far the two crystals would react in time, or whether this interface could be grown. Other faces, endings or oxygen contents can give very different values."], "substrate": {"formula": "Mg2NF", "space_group": "I4_1/amd", "lattice_lengths_A": [4.156, 4.156, 9.986], "face": "(001)", "cells_in_the_ending": 1, "outer_planes_before_relaxing": "Mg, NF at 0.4 Å, Mg at 0.7 Å, Mg at 2.5 Å", "on_the_relaxed_bare_face": "each element's outermost atom lies at a depth of 0.0 Å for Mg, 0.1 Å for F and 0.3 Å for N", "hse06_gap_eV": 3.67, "r2scan_rvv10_gap_without_spin_orbit_coupling_eV": 2.93, "spin_orbit_coupling_included": false, "bare_ionisation_energy_eV": 4.92, "bare_electron_affinity_eV": 1.25}, "film": {"formula": "LaOCl", "space_group": "P4/nmm", "lattice_lengths_A": [4.099, 4.099, 6.889], "face": "(001)", "cells_in_the_ending": 1, "outer_planes_before_relaxing": "Cl, La at 1.3 Å, O₂ at 2.5 Å", "on_the_relaxed_bare_face": "each element's outermost atom lies at a depth of 0.0 Å for Cl, 1.4 Å for La and 2.6 Å for O", "note": "The lattice lengths are the unstrained crystal's, and the bare levels the strained film's.", "hse06_gap_eV": 5.6, "r2scan_rvv10_gap_without_spin_orbit_coupling_eV": 4.47, "spin_orbit_coupling_included": true, "bare_ionisation_energy_eV": 8.04, "bare_electron_affinity_eV": 2.44}, "fit": "1 cell of LaOCl(001) on 1 of Mg₂NF(001), with [010] along [100], in 17.3 Å² and 50 atoms; the film is strained by +1.4% and +1.4% in the plane and −1.4% along its normal", "values": {"valence_offset_eV": -2.2, "conduction_offset_eV": -0.27, "work_of_separation_J_per_m2": 0.61, "shortest_distance_across_A": 2.77, "interface_dipole_eV": 0.92, "alignment": "staggered (type II), with the lower conduction edge in LaOCl and the higher valence edge in Mg₂NF"}, "standard_errors": {}, "definitions": {"valence_offset_eV": "The film's valence edge less the substrate's.", "conduction_offset_eV": "The film's conduction edge less the substrate's.", "work_of_separation_J_per_m2": "The energy to part the interface into two relaxed slabs, with the film still strained.", "shortest_distance_across_A": "The shortest distance between an atom of the substrate and one of the film.", "interface_dipole_eV": "How far joining raises the film's levels against the substrate's, from where a common vacuum level puts them."}, "search": ["the learned potential PET-MAD, with D3's dispersion, relaxed 32 placings, and has a work of separation of 0.75 J/m² for this one", "Mg₂NF ends, before relaxing and in one cell of its face, in Mg, NF at 0.4 Å, Mg at 0.7 Å, Mg at 2.5 Å", "LaOCl ends, before relaxing and in one cell of its face, in Cl, La at 1.3 Å, O₂ at 2.5 Å"], "other_endings": [], "bonding": "shortest distance across 2.77 Å (Cl–F, the film's atom first); contacts within 1.17 times their covalent radii and 0.7 Å of both atoms' shortest: none", "structure": {"cell_A": [[4.156, 0.0, 0.0], [0.0, 4.156, 0.0], [0.0, 0.0, 51.84]], "symbols": "Mg N F Mg Mg N F Mg Mg N F Mg Mg N F Mg Mg N F Mg Mg N F Mg Mg N F Mg Mg N F Mg Cl La O O La Cl Cl La O O La Cl Cl La O O La Cl", "substrate_atoms": 32, "positions_from_the_learned_potential_A": [[2.07, 2.08, 6.64], [2.07, 0.0, 6.97], [4.15, 2.08, 6.71], [4.15, 4.15, 7.23], [2.08, 4.16, 9.07], [4.15, 4.16, 9.45], [2.08, 2.08, 9.5], [4.15, 2.08, 9.84], [4.16, 4.16, 11.58], [4.16, 2.08, 11.95], [2.08, 4.16, 11.95], [2.08, 2.08, 12.32], [4.16, 2.08, 14.08], [2.08, 2.08, 14.44], [4.16, 4.16, 14.44], [2.08, 0.0, 14.81], [2.08, 2.08, 16.57], [2.08, 4.16, 16.94], [4.16, 2.08, 16.94], [0.0, 0.0, 17.31], [2.08, 4.16, 19.07], [4.16, 4.16, 19.44], [2.08, 2.08, 19.44], [0.0, 2.08, 19.81], [4.15, 0.0, 21.6], [4.16, 2.08, 21.89], [2.08, 0.0, 21.98], [2.08, 2.08, 22.24], [4.16, 2.08, 24.03], [2.08, 2.08, 24.46], [0.0, 0.0, 23.85], [2.08, 0.0, 24.57], [2.05, 2.08, 45.2], [4.13, 0.0, 43.8], [2.06, 0.01, 42.61], [4.14, 2.08, 42.61], [2.06, 2.08, 41.44], [4.13, 0.01, 40.09], [2.05, 2.08, 38.31], [4.13, 0.0, 36.99], [2.05, 0.0, 35.8], [4.13, 2.08, 35.8], [2.05, 2.08, 34.62], [4.13, 0.01, 33.3], [2.05, 2.08, 31.51], [4.14, 0.0, 30.19], [2.06, 0.0, 29.0], [4.14, 2.08, 29.01], [2.06, 2.08, 27.82], [4.13, 0.0, 26.61]], "relaxed_positions_A": [[2.07, 2.08, 6.64], [2.07, 0.0, 6.97], [4.15, 2.08, 6.71], [4.15, 4.15, 7.23], [2.08, 4.16, 9.07], [4.15, 4.16, 9.45], [2.08, 2.08, 9.5], [4.15, 2.08, 9.84], [4.16, 4.16, 11.58], [4.16, 2.08, 11.95], [2.08, 4.16, 11.95], [2.08, 2.08, 12.32], [4.16, 2.08, 14.08], [2.08, 2.08, 14.44], [4.16, 4.16, 14.44], [2.08, 0.0, 14.81], [2.08, 2.08, 16.57], [2.08, 4.16, 16.94], [4.16, 2.08, 16.94], [0.0, 0.0, 17.31], [2.08, 4.16, 19.07], [4.16, 4.16, 19.44], [2.08, 2.08, 19.44], [0.0, 2.08, 19.81], [4.16, 0.0, 21.62], [4.16, 2.08, 21.9], [2.08, 0.0, 22.09], [2.08, 2.08, 22.25], [4.16, 2.08, 24.06], [2.08, 2.08, 24.5], [-0.0, 0.0, 23.89], [2.08, 0.0, 24.55], [2.06, 2.08, 45.23], [4.14, 0.0, 43.83], [2.07, 0.0, 42.64], [4.14, 2.08, 42.64], [2.06, 2.08, 41.46], [4.14, 0.0, 40.12], [2.06, 2.08, 38.34], [4.14, 0.0, 37.02], [2.06, 0.0, 35.83], [4.14, 2.08, 35.83], [2.06, 2.08, 34.65], [4.14, 0.0, 33.33], [2.06, 2.08, 31.54], [4.14, 0.0, 30.22], [2.06, 0.0, 29.03], [4.14, 2.08, 29.04], [2.06, 2.08, 27.85], [4.14, 0.0, 26.66]], "largest_force_eV_per_A": 0.024}, "run_times": ["structure search with the learned potential PET-MAD and D3 (50 atoms): 111 s on 16 vCPUs (AMD EPYC).", "r²SCAN+rVV10 potentials and edges of a bulk crystal in our DFT code, 2 runs (6 to 8 atoms): 4 to 6 s each on 16 vCPUs (AMD EPYC).", "HSE06 band edges of a bulk crystal in our DFT code, 2 runs (6 to 8 atoms): 4 to 8 s each on 16 vCPUs (AMD EPYC).", "r²SCAN+rVV10 relaxation of a slab in our DFT code, 3 runs (18 to 50 atoms): 26 to 159 s each on 16 vCPUs (Intel Xeon).", "r²SCAN+rVV10 single point of a slab in our DFT code, 3 runs (18 to 50 atoms): 12 to 51 s each on 16 vCPUs (Intel Xeon)."]}